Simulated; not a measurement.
{"formula": "LaAgW2O8", "space_group": "C2/m", "property": "lattice thermal conductivity", "of": {"temperature_K": 300}, "method": {"name": "harmonic phonons by finite displacements in r²SCAN", "program": "Our DFT code for the forces and phonopy 4.13 for the interpolation, with our own scripts for the force constants and sums", "known_error": "In our tests of r²SCAN, 11 of 136 crystals with a measured structure had an imaginary mode, and in 7 crystals whose lowest mode was at 20i to 73i cm⁻¹, VASP's lay within 9 cm⁻¹ of it."}, "notes": ["Wavevectors q are in the reciprocal axes of the conventional cell. After ≡ comes the shortest equivalent one.", "The values leave out spin–orbit coupling.", "The remaining notes are on the crystal's structure and ground state.", "r²SCAN puts Cu's and Ag's filled d levels too high, so such a compound's gap is typically 0.8 to 1.5 eV too narrow, and can close."], "values": {"conductivity_W_per_m_K": null}, "structure": {"cell": {"a": 10.297, "b": 11.145, "c": 7.402, "beta": 128.67}, "sites": [["Ag", "4i", 0.197, 0, 0.5143], ["La", "4g", 0, 0.1983, 0], ["W", "4h", 0, 0.3389, 0.5], ["W", "4i", 0.2892, 0, 0.0262], ["O", "4i", 0.0609, 0, 0.8595], ["O", "4i", 0.4817, 0, 0.6635], ["O", "8j", 0.0516, 0.2416, 0.3652], ["O", "8j", 0.1799, 0.3765, 0.095], ["O", "8j", 0.2204, 0.3799, 0.756]], "relaxed_in": "r²SCAN", "starting_structure": "a guess, made by putting other elements into another crystal's structure, and relaxing or resizing it with learned potentials"}, "ground_state": {"method": "r²SCAN", "program": "our DFT code", "energy_above_hull_meV_per_atom": 0, "magnetic_order": "none"}, "notes_on_the_results": {"notes": ["No conductivity was calculated, since the Boltzmann equation needs every phonon to be real.", "There are imaginary modes at 3 of the 6 wavevectors that were calculated. The lowest calculated mode is 13i cm⁻¹ at the zone-boundary point q = (1, 0, 0) ≡ (0, 1, 0). It has 90% of its kinetic energy on Ag, and moves the atoms mostly along b. Ag moves furthest. So the crystal would probably distort at 0 K, unless zero-point motion prevents it. Heat can make such a structure stable, which harmonic phonons can't show."]}, "run_times": {"this_property": ["Our DFT code, r²SCAN single point (24 atoms, 4×4×4 k-mesh): 60 s on 4 vCPUs (Intel Xeon).", "Our DFT code, r²SCAN single point, 176 runs: from 8 s (24 atoms, 4×4×4 k-mesh) to 3.7 min (48 atoms, 32 k-points) on 16 vCPUs, summing to 1.8 h.", "Our DFT code, r²SCAN DFPT permittivity and Born charges with their ground state (24 atoms, 3×3×3 k-mesh, further k-points of its own for the field's response): 10 s on 16 vCPUs (AMD EPYC).", "phonopy, phonon spectrum and thermal properties from given force constants (24 atoms): 8 s on 4 vCPUs (AMD EPYC).", "phonopy, phonon density of states from given force constants (24 atoms): 5 s on 4 vCPUs (AMD EPYC).", "Together these used 30 vCPU-hours."]}}